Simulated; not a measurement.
{"title": "Ordered monolayers of R–PO(OH)₂ (R = phenyl) on bare TiN(100)", "method": "Plane-wave PAW DFT in VASP 6.6.1, at 0 K with no vibrations. rev-vdW-DF2 relaxed the structures, and r²SCAN+rVV10, optB88-vdW and BEEF-vdW are single points on those. The three vdW-DFs use VASP's recommended PAW datasets at 500 eV, and r²SCAN+rVV10 harder ones at 600 eV. The single points have real-space projectors, a dipole correction and on a metal a finer mesh of k-points than the relaxations. Smearing is Gaussian, of 0.15 eV on a metal and otherwise 0.03, and energies are extrapolated to none. At each density, rigid molecules with extended chains were packed from random starts, the learned potential PET-MAD-S with D3 relaxed and varied the best of those, and DFT relaxed the lowest few. The free molecule is the lowest of up to four conformers, with its chain extended. Further searches started with a ring lying flat on the face, and at each density also with an upright molecule beside it. That one had to stay bound to the face.", "known_errors": "This kind of calculation missed our marks against measured monolayers, each of which was compared at its measured density, or else at the one with the lowest energy per molecule. For 33 layers the change of work function was off by 0.5 to 0.6 eV (69 to 87%, by the functional), mostly too negative, which is about as poor as guessing one value. Only 8 of those were measured from a clean face, and there rev-vdW-DF2 was off by 0.4 eV (56%). The tilts of 22 were off by 23° (109%), mostly too large. The thicknesses of 13 were off by 18%, and the densities of 18 by 19%, both mostly too small. The energies are unchecked. A second, harder search of 55 random layers found a packing over 0.1 eV lower for 3 of them, by up to 0.3 eV (16%). It moved their changes of work function, which depend strongly on the packing, by about 0.14 eV (12%) on average, and by up to 1.6 eV. Finer k-points moved 16 layers' energies by at most 0.02 eV (0.3% on average). The layer is a perfect crystal with at most three molecules in its cell, on a flat face. So small a cell can space the heads unevenly, which overstates a layer's crowding. A real layer has disordered chains, domains and pinholes, and may rebuild the face, as thiolates do on Cu, Ag and Au by binding adatoms. The search started from the stated form of the head, with acidic protons free to move, so another form may be lower. No barrier to forming the layer, or to its falling apart, was calculated. The energies leave out the entropy that a gas loses on binding, and any solvent, so they don't by themselves say which density forms. ", "face": {"name": "bare TiN(100)", "made": "The slab was cut from the bulk crystal, with 4 atomic layers. The lowest 2 are held at the bulk's places. It keeps the lattice constants of r²SCAN+rVV10, and was relaxed again in each layer's own cell."}, "molecule": {"formula": "C₆H₇O₃P", "smiles": "OP(=O)(O)c1ccccc1", "R": "phenyl"}, "equation": "R–PO(OH)₂ → RPO₃* + H₂", "notation": "* marks what is on the face, and a negative energy is downhill from the clean face and the gas. A tilt is from the face's normal, and the thickness runs from the clean face's highest atom to each molecule's highest, both other than H, and is averaged over the cell's molecules. The change of work function is that of the vacuum level over the face, against that under the slab.", "layers": [{"molecules_per_nm²": 4.48, "area_per_molecule_Å²": 22.3, "molecules_in_the_cell": 2, "k_points": "6×6", "energy_of_the_equation_per_molecule_eV": {"rev-vdW-DF2": -2.93, "r²SCAN+rVV10": -3.36, "optB88-vdW": -3.37, "BEEF-vdW": -2.52}, "energy_per_area_in_rev-vdW-DF2_eV_per_nm²": -13.1, "change_of_work_function_eV": {"rev-vdW-DF2": 0.46, "r²SCAN+rVV10": 0.69, "optB88-vdW": 0.49, "BEEF-vdW": 0.62}, "work_function_of_the_clean_slab_eV": {"rev-vdW-DF2": 3.18, "r²SCAN+rVV10": 2.78, "optB88-vdW": 3.19, "BEEF-vdW": 3.14}, "tilt_of_each_tail_degrees": [6, 6], "thickness_Å": 7.1, "each_molecule's_bonds_to_the_face_Å": ["O–Ti 1.95, O–Ti 1.97, O–Ti 2.03", "O–Ti 1.95, O–Ti 1.97, O–Ti 2.03"], "packings_relaxed_with_the_potential": 80, "DFT's_other_packings_above_it_eV_per_molecule": [0.09, 0.15]}, {"molecules_per_nm²": 3.74, "area_per_molecule_Å²": 26.8, "molecules_in_the_cell": 1, "k_points": "7×10", "energy_of_the_equation_per_molecule_eV": {"rev-vdW-DF2": -2.99, "r²SCAN+rVV10": -3.39, "optB88-vdW": -3.38, "BEEF-vdW": -2.58}, "energy_per_area_in_rev-vdW-DF2_eV_per_nm²": -11.2, "change_of_work_function_eV": {"rev-vdW-DF2": 0.37, "r²SCAN+rVV10": 0.57, "optB88-vdW": 0.41, "BEEF-vdW": 0.54}, "work_function_of_the_clean_slab_eV": {"rev-vdW-DF2": 3.2, "r²SCAN+rVV10": 2.8, "optB88-vdW": 3.2, "BEEF-vdW": 3.15}, "tilt_of_each_tail_degrees": [1], "thickness_Å": 7.0, "each_molecule's_bonds_to_the_face_Å": ["O–Ti 1.97, O–Ti 1.99, O–Ti 2.00"], "packings_relaxed_with_the_potential": 56, "DFT's_other_packings_above_it_eV_per_molecule": [0.01]}, {"molecules_per_nm²": 3.2, "area_per_molecule_Å²": 31.2, "molecules_in_the_cell": 2, "k_points": "5×6", "energy_of_the_equation_per_molecule_eV": {"rev-vdW-DF2": -3.34, "r²SCAN+rVV10": -3.76, "optB88-vdW": -3.71, "BEEF-vdW": -3.06}, "energy_per_area_in_rev-vdW-DF2_eV_per_nm²": -10.7, "change_of_work_function_eV": {"rev-vdW-DF2": 0.57, "r²SCAN+rVV10": 0.78, "optB88-vdW": 0.61, "BEEF-vdW": 0.74}, "work_function_of_the_clean_slab_eV": {"rev-vdW-DF2": 3.18, "r²SCAN+rVV10": 2.79, "optB88-vdW": 3.19, "BEEF-vdW": 3.14}, "tilt_of_each_tail_degrees": [5, 3], "thickness_Å": 7.0, "each_molecule's_bonds_to_the_face_Å": ["O–Ti 1.97, O–Ti 2.02, O–Ti 2.04", "O–Ti 1.97, O–Ti 2.03, O–Ti 2.04"], "packings_relaxed_with_the_potential": 80, "DFT's_other_packings_above_it_eV_per_molecule": [0.02, 0.04]}], "between_the_densities": {"molecules_per_nm²_with_the_lowest_energy_per_molecule": {"rev-vdW-DF2": 3.2, "r²SCAN+rVV10": 3.2, "optB88-vdW": 3.2, "BEEF-vdW": 3.2}, "one_density_is_within_0.05_eV_of_the_lowest_in_every_method": true, "energy_of_each_added_molecule_eV": {"from 3.20 to 3.74 per nm²": {"rev-vdW-DF2": -0.9, "r²SCAN+rVV10": -1.2, "optB88-vdW": -1.4, "BEEF-vdW": 0.3}, "from 3.74 to 4.48 per nm²": {"rev-vdW-DF2": -2.6, "r²SCAN+rVV10": -3.2, "optB88-vdW": -3.3, "BEEF-vdW": -2.2}}, "note": "An added molecule's energy is a small difference between two layers, which magnifies their errors several times."}, "structure_of_one_layer": {"molecules_per_nm²": 4.48, "cell_Å": [[5.799, 3.314, 0.0], [-3.314, 5.799, 0.0], [0.0, 0.0, 30.0]], "atoms_Å": ["Ti -0.41 2.07 1.00 held", "N 1.66 2.49 1.00 held", "Ti 1.66 2.49 3.11 held", "N 3.73 2.90 3.11 held", "Ti 3.73 2.90 5.22", "N -0.00 0.00 5.27", "Ti -0.01 0.01 7.46", "N 2.96 7.07 7.36", "Ti 1.24 4.56 1.00 held", "N 3.31 4.97 1.00 held", "Ti 3.31 4.97 3.11 held", "N -0.41 2.07 3.11 held", "Ti -0.42 2.10 5.24", "N 1.66 2.48 5.27", "Ti 1.66 2.48 7.46", "N -1.23 6.19 7.25", "Ti 2.90 7.04 1.00 held", "N -0.83 4.14 1.00 held", "Ti -0.83 4.14 3.11 held", "N 1.24 4.56 3.11 held", "Ti 1.20 4.55 5.23", "N 3.30 4.97 5.26", "Ti 3.28 4.98 7.38", "N 3.73 2.90 7.24", "Ti -1.24 6.21 1.00 held", "N 0.83 6.63 1.00 held", "Ti 0.83 6.63 3.11 held", "N 2.90 7.04 3.11 held", "Ti 2.94 7.05 5.23", "N -0.83 4.14 5.22", "Ti -0.83 4.14 8.03", "N -0.43 2.09 7.25", "Ti 3.73 2.90 1.00 held", "N 0.00 0.00 1.00 held", "Ti 0.00 0.00 3.11 held", "N -1.24 6.21 3.11 held", "Ti -1.24 6.19 5.24", "N 0.84 6.63 5.26", "Ti 0.86 6.62 7.38", "N 1.18 4.53 7.35", "O -1.38 7.90 9.35", "P -0.54 6.72 9.94", "O 0.88 6.79 9.34", "O -1.08 5.30 9.68", "C -0.55 6.96 11.71", "C -1.15 8.09 12.27", "C -1.21 8.23 13.65", "C -0.66 7.25 14.48", "C -0.04 6.12 13.92", "C 0.01 5.97 12.54", "H -1.59 8.84 11.60", "H -1.69 9.11 14.09", "H -0.70 7.36 15.56", "H 0.39 5.36 14.57", "H 0.46 5.08 12.09", "O 5.22 6.30 9.68", "P 4.68 4.88 9.94", "O 5.52 3.70 9.35", "O 3.25 4.81 9.34", "C 4.68 4.65 11.71", "C 5.29 3.51 12.27", "C 5.34 3.38 13.66", "C 4.79 4.37 14.48", "C 4.18 5.49 13.92", "C 4.13 5.64 12.53", "H 5.72 2.76 11.61", "H 5.82 2.50 14.10", "H 4.84 4.26 15.57", "H 3.75 6.26 14.56", "H 3.68 6.53 12.08"]}, "run_times": ["rev-vdW-DF2 relaxation of a molecule in VASP, with the learned potential PET-MAD-S choosing the steps, 2 runs (17 atoms): 363 to 450 s each on 32 vCPUs (AMD EPYC, Intel Xeon).", "single points of a molecule in VASP, in rev-vdW-DF2, optB88-vdW, BEEF-vdW (17 atoms): 207 s on 32 vCPUs (Intel Xeon).", "single points of a molecule in VASP, in r²SCAN+rVV10 (17 atoms): 248 s on 32 vCPUs (AMD EPYC).", "rev-vdW-DF2 relaxation of a molecule in VASP, with the learned potential PET-MAD-S choosing the steps (2 atoms): 160 s on 8 vCPUs (AMD EPYC).", "single points of a molecule in VASP, in rev-vdW-DF2, optB88-vdW, BEEF-vdW (2 atoms): 206 s on 8 vCPUs (AMD EPYC).", "single points of a molecule in VASP, in r²SCAN+rVV10 (2 atoms): 183 s on 8 vCPUs (AMD EPYC).", "search over packings with the learned potential PET-MAD-S and D3, 5 runs (70 to 86 atoms): 306 to 578 s each on 32 vCPUs (AMD EPYC, Intel Xeon).", "rev-vdW-DF2 relaxation in VASP, with the learned potential PET-MAD-S choosing the steps, 8 runs (56 to 86 atoms): 1,080 to 2,765 s each on 32 vCPUs (AMD EPYC, Intel Xeon).", "rev-vdW-DF2 relaxation in VASP, with the learned potential PET-MAD-S choosing the steps, 7 runs (24 to 40 atoms): 766 to 2,964 s each on 16 vCPUs (AMD EPYC).", "single points in VASP, in rev-vdW-DF2, optB88-vdW, BEEF-vdW, 4 runs (56 to 86 atoms): 1,906 to 4,078 s each on 32 vCPUs (AMD EPYC).", "single points in VASP, in rev-vdW-DF2, optB88-vdW, BEEF-vdW, 4 runs (24 to 40 atoms): 1,914 to 3,334 s each on 16 vCPUs (AMD EPYC, Intel Xeon).", "single points in VASP, in r²SCAN+rVV10, 6 runs (24 to 86 atoms): 1,775 to 8,733 s each on 32 vCPUs (AMD EPYC).", "single points in VASP, in rev-vdW-DF2, with spin, 2 runs (70 to 86 atoms): 1,123 to 1,443 s each on 32 vCPUs (AMD EPYC).", "search over packings with the learned potential PET-MAD-S and D3, 2 runs (39 atoms): 168 to 204 s each on 16 vCPUs (AMD EPYC, Intel Xeon).", "single points in VASP, in rev-vdW-DF2, with spin (39 atoms): 680 s on 16 vCPUs (Intel Xeon)."]}